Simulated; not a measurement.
{"material": "Fddd TiSi₂(111) on P6₃/mmc MoSe₂(0001)", "family": "metals on semiconductors and insulators", "design": {"substrate": "MoSe2", "film": "TiSi2", "fit": 1}, "method": "One abrupt interface between two stoichiometric slabs in vacuum, at 0 K, with the film strained to the substrate. Indices are on the axes of each space group's standard setting. Each crystal was relaxed beforehand in r²SCAN+rVV10 in VASP. The learned potential PET-MAD ranked its faces and endings, and with D3 chose the arrangement, and but for magnetic metals and some other magnets set the film's thinning and inner displacements and each slab's far face, which DFT holds as they are. r²SCAN+rVV10 in our DFT code (PAW, 480 eV, dipole correction) relaxed up to 6 Å on each side of the interface, and the same atoms of each slab alone, for up to three pairs of endings. The values are those of the pair with the highest work of separation less the cost of its two cuts, which is the potential's less what the bare slabs gain in DFT. Band edges are those of the unstrained bulk crystals in HSE06, plus any spin–orbit shift from r²SCAN in VASP, lined up by the atoms' potentials in each slab's middle, and followed to the interface along any field there.", "check_against_measurements": {"summary": "The barriers were compared with published measurements on 249 pairs, whatever face was measured and with a pair's two barriers related by its measured gap, and were 0.45 eV off for electrons and 0.53 for holes (root mean square), with the largest misses on wide gaps. Their differences between two substrates under one metal beat predicting none, though for electrons only narrowly without the gaps of over 5 eV, but those between two metals on one substrate didn't: they were 0.44 eV off against 0.38, though 70% of those measured at 0.2 eV or more had the right sign. The works were compared with those of 62 pairs, mostly from liquid drops on ceramics or glass and then raised by 28% (the median by which the solid metals' calculated surface energies exceed their liquids' measured surface tensions), and were 0.76 J/m² too high on average, most of all on nitrides, SiC and diamond, and their differences were worse than predicting none (1.04 against 0.54 J/m²). The dipole is unchecked. Where two metals' barriers were calculated to differ by 0.65 eV or more, the measured difference was typically a third of that, so a ranking of metals is the calculation's, and may not hold in real contacts. The 25 electron barriers that were calculated at 0.6 eV or less, with 1.5 eV or more for holes, were 0.5 eV too low on average. About a fifth of the library was added after this comparison: most of its magnets, ordered alloys and semimetals, every crystal of over 24 atoms, and those with Pr, Nd or a noble gas. Eleven electron barriers with those metals, seven of them Cr's, were then 0.77 eV off, or 0.43 without Cr on BN, which was 2.2 eV too low. Three more were stopped unfinished.", "properties": {"electron barrier": {"bar": "missed, with an error in a change of substrate of 0.63 eV, against a bar of 0.40 and 1.31 for predicting no change", "least_change_taken_as_resolved": "0.65 eV"}, "hole barrier": {"bar": "missed, with an error in a change of substrate of 0.80 eV, against a bar of 0.40 and 1.71 for predicting no change", "least_change_taken_as_resolved": "0.8 eV"}}, "failed": {"a barrier's change between two metals on one substrate": "an error of 0.44 eV, against a bar of 0.40 and 0.38 for predicting no change", "work of separation": "an error in a change of 1.04 J/m², against a bar of 0.45 and 0.54 for predicting no change"}}, "known_limit": "Against measurements of liquid metals on crystals with a gap, this method's works of separation did worse than predicting no change. They are those of ideal, clean faces, and can be many times the measured ones, above all on diamond, SiC and nitrides.", "warnings": ["Nothing tests whether the two crystals would react, or whether this interface could be grown. Other faces, endings or oxygen contents can give very different values."], "substrate": {"formula": "MoSe2", "space_group": "P6_3/mmc", "lattice_lengths_A": [3.31, 3.31, 13.126], "face": "(0001)", "cells_in_the_ending": 1, "outer_planes_before_relaxing": "Se, Mo at 1.7 Å", "hse06_gap_eV": 1.4, "r2scan_rvv10_gap_without_spin_orbit_coupling_eV": 1.0, "spin_orbit_coupling_included": true, "bare_ionisation_energy_eV": 5.4, "bare_electron_affinity_eV": 4.0}, "film": {"formula": "TiSi2", "space_group": "Fddd", "lattice_lengths_A": [4.777, 8.226, 8.508], "face": "(111)", "cells_in_the_ending": 1, "outer_planes_before_relaxing": "Si, Si at 0.9 Å, Ti at 1.3 Å, Ti at 2.2 Å", "note": "The lattice lengths are the unstrained crystal's, and the bare levels the strained film's.", "bare_work_function_eV": 4.58}, "fit": "3 cells of TiSi₂(111) on 7 of MoSe₂(0001), with [01-1] along [1-100], in 66.4 Å² and 156 atoms; the film is strained by +1.9% and −3.4% in the plane and +0.9% along its normal", "values": {"electron_barrier_eV": 0.59, "hole_barrier_eV": 0.81, "work_of_separation_J_per_m2": 0.4, "shortest_distance_across_A": 2.92, "interface_dipole_eV": -0.01}, "standard_errors": {}, "definitions": {"electron_barrier_eV": "The substrate's conduction edge less the Fermi level.", "hole_barrier_eV": "The Fermi level less the substrate's valence edge.", "work_of_separation_J_per_m2": "The energy to part the interface into two relaxed slabs, with the film still strained.", "shortest_distance_across_A": "The shortest distance between an atom of the substrate and one of the film.", "interface_dipole_eV": "How far joining raises the film's levels against the substrate's, from where a common vacuum level puts them."}, "search": ["the learned potential PET-MAD, with D3's dispersion, relaxed 32 placings, and has a work of separation of 0.57 J/m² for this one", "MoSe₂ ends, before relaxing and in one cell of its face, in Se, Mo at 1.7 Å", "TiSi₂ ends, before relaxing and in one cell of its face, in Si, Si at 0.9 Å, Ti at 1.3 Å, Ti at 2.2 Å"], "other_endings": [], "bonding": "shortest distance across 2.92 Å (Si–Se, the film's atom first); contacts within 1.17 times their covalent radii and 0.7 Å of both atoms' shortest: none", "structure": {"cell_A": [[0.0, 5.733, 0.0], [-11.585, -2.867, 0.0], [0.0, 0.0, 53.76]], "symbols": "Se Mo Se Se Mo Se Se Mo Se Se Mo Se Se Mo Se Se Mo Se Se Mo Se Se Mo Se Se Mo Se Se Mo Se Se Mo Se Se Mo Se Se Mo Se Se Mo Se Se Mo Se Se Mo Se Se Mo Se Se Mo Se Se Mo Se Se Mo Se Se Mo Se Se Mo Se Se Mo Se Se Mo Se Se Mo Se Se Mo Se Se Mo Se Se Mo Se Si Si Ti Ti Si Si Si Si Ti Ti Si Si Si Si Ti Ti Si Si Si Si Ti Ti Si Si Si Si Ti Ti Si Si Si Si Ti Ti Si Si Si Si Ti Ti Si Si Si Si Ti Ti Si Si Si Si Ti Ti Si Si Si Si Ti Ti Si Si Si Si Ti Ti Si Si Si Si Ti Ti Si Si", "substrate_atoms": 84, "positions_from_the_learned_potential_A": [[-8.27, 0.96, 7.1], [-9.93, 1.91, 8.76], [-8.27, 0.95, 10.41], [-9.93, 1.91, 13.69], [-8.27, 0.96, 15.35], [-9.93, 1.91, 17.01], [-8.27, 0.96, 20.25], [-9.93, 1.91, 21.91], [-8.27, 0.96, 23.57], [-9.93, 1.92, 26.81], [-8.27, 0.96, 28.47], [-9.93, 1.91, 30.12], [-4.96, 0.96, 7.1], [-6.62, 1.91, 8.76], [-4.96, 0.95, 10.41], [-6.62, 1.91, 13.69], [-4.96, 0.96, 15.35], [-6.62, 1.91, 17.01], [-4.96, 0.96, 20.25], [-6.62, 1.91, 21.91], [-4.96, 0.96, 23.57], [-6.62, 1.91, 26.81], [-4.96, 0.96, 28.46], [-6.61, 1.9, 30.12], [-6.62, 3.82, 7.1], [-8.27, -0.96, 8.76], [-6.62, 3.82, 10.41], [-8.27, -0.96, 13.69], [-6.62, 3.82, 15.35], [-8.27, -0.96, 17.01], [-6.62, 3.82, 20.25], [-8.27, -0.96, 21.91], [-6.62, 3.82, 23.57], [-8.27, -0.96, 26.82], [-6.62, 3.82, 28.48], [-8.27, -0.94, 30.11], [-1.65, 0.96, 7.1], [-3.31, 1.91, 8.76], [-1.65, 0.95, 10.41], [-3.31, 1.91, 13.69], [-1.66, 0.96, 15.35], [-3.31, 1.91, 17.01], [-1.66, 0.96, 20.25], [-3.31, 1.91, 21.91], [-1.66, 0.96, 23.57], [-3.31, 1.91, 26.8], [-1.67, 0.95, 28.46], [-3.32, 1.92, 30.11], [-3.31, 3.82, 7.1], [-4.96, -0.96, 8.76], [-3.31, 3.82, 10.41], [-4.96, -0.96, 13.69], [-3.31, 3.82, 15.35], [-4.96, -0.96, 17.01], [-3.31, 3.82, 20.25], [-4.96, -0.96, 21.91], [-3.31, 3.82, 23.57], [-4.97, -0.96, 26.81], [-3.31, 3.82, 28.46], [-4.95, -0.95, 30.11], [-9.93, -1.91, 7.1], [-11.58, -0.96, 8.76], [-9.93, -1.91, 10.41], [0.0, 1.91, 13.69], [-9.93, -1.91, 15.35], [0.0, 1.91, 17.01], [-9.93, -1.91, 20.25], [0.0, 1.91, 21.91], [-9.93, -1.91, 23.57], [-11.58, -0.96, 26.82], [-9.92, -1.92, 28.47], [-0.01, 1.92, 30.1], [-11.58, 0.96, 7.1], [-1.65, 4.78, 8.76], [-11.58, 0.95, 10.41], [-1.66, 4.78, 13.69], [0.0, 3.82, 15.35], [-1.66, 4.78, 17.01], [0.0, 3.82, 20.25], [-1.66, 4.78, 21.91], [0.0, 3.82, 23.57], [-1.65, 4.78, 26.8], [-0.0, 3.84, 28.46], [-1.66, 4.77, 30.11], [-2.52, 1.87, 46.66], [-10.37, -0.44, 46.13], [-0.38, 0.61, 45.73], [-1.06, 3.56, 44.96], [-10.29, 1.59, 44.33], [-11.06, -1.21, 43.63], [-1.04, -0.23, 43.3], [-1.8, 2.74, 42.36], [-11.05, 0.75, 42.02], [-0.2, 0.82, 41.14], [-1.74, 4.62, 40.79], [-10.22, 1.78, 39.88], [-0.21, 2.77, 39.56], [-0.96, -0.07, 38.65], [-2.51, 3.73, 38.3], [-10.97, 0.93, 37.42], [-0.92, 1.82, 37.09], [-1.66, 4.78, 36.13], [-10.96, 2.9, 35.84], [-0.12, 2.96, 35.12], [-9.37, 0.98, 34.48], [-2.36, 3.91, 33.68], [-0.06, 4.92, 33.38], [-0.22, 2.63, 32.77], [-10.24, 1.87, 46.66], [-6.51, 2.43, 46.13], [-8.1, 0.61, 45.73], [-8.78, 3.56, 44.96], [-6.43, -1.28, 44.33], [-7.19, 1.66, 43.63], [-8.76, -0.23, 43.3], [-9.52, 2.74, 42.36], [-7.19, 3.62, 42.02], [-7.92, 0.82, 41.14], [-9.46, -1.12, 40.79], [-6.36, -1.09, 39.88], [-7.93, 2.77, 39.56], [-8.69, -0.07, 38.65], [-10.23, -2.0, 38.3], [-7.1, 3.8, 37.42], [-8.64, 1.81, 37.09], [-9.38, -0.96, 36.14], [-7.09, 0.03, 35.82], [-7.85, 2.94, 35.13], [-5.51, 3.85, 34.46], [-10.07, -1.82, 33.73], [-7.79, -0.78, 33.35], [-7.97, 2.65, 32.81], [-6.38, -0.99, 46.66], [-2.65, -0.44, 46.13], [-4.24, 3.48, 45.73], [-4.92, 0.69, 44.96], [-2.56, 1.59, 44.33], [-3.33, 4.52, 43.63], [-4.9, 2.64, 43.3], [-5.66, -0.12, 42.36], [-3.32, 0.75, 42.02], [-4.06, 3.69, 41.14], [-5.6, 1.75, 40.79], [-2.49, 1.78, 39.88], [-4.07, -0.09, 39.56], [-4.82, 2.8, 38.65], [-6.37, 0.86, 38.3], [-3.24, 0.93, 37.41], [-4.77, -1.05, 37.07], [-5.51, 1.9, 36.13], [-3.23, 2.9, 35.82], [-3.97, 0.07, 35.08], [-1.63, 1.0, 34.48], [-6.21, 1.04, 33.69], [-3.92, 2.03, 33.35], [-4.17, -0.28, 32.7]], "relaxed_positions_A": [[-8.27, 0.96, 7.1], [-9.93, 1.91, 8.76], [-8.27, 0.95, 10.41], [-9.93, 1.91, 13.69], [-8.27, 0.96, 15.35], [-9.93, 1.91, 17.01], [-8.27, 0.96, 20.25], [-9.93, 1.91, 21.91], [-8.27, 0.96, 23.57], [-9.93, 1.92, 26.73], [-8.27, 0.96, 28.38], [-9.93, 1.91, 30.05], [-4.96, 0.96, 7.1], [-6.62, 1.91, 8.76], [-4.96, 0.95, 10.41], [-6.62, 1.91, 13.69], [-4.96, 0.96, 15.35], [-6.62, 1.91, 17.01], [-4.96, 0.96, 20.25], [-6.62, 1.91, 21.91], [-4.96, 0.96, 23.57], [-6.62, 1.91, 26.73], [-4.96, 0.96, 28.38], [-6.61, 1.9, 30.04], [-6.62, 3.82, 7.1], [-8.27, -0.96, 8.76], [-6.62, 3.82, 10.41], [-8.27, -0.96, 13.69], [-6.62, 3.82, 15.35], [-8.27, -0.96, 17.01], [-6.62, 3.82, 20.25], [-8.27, -0.96, 21.91], [-6.62, 3.82, 23.57], [-8.27, -0.96, 26.73], [-6.62, 3.82, 28.38], [-8.27, -0.95, 30.04], [-1.65, 0.96, 7.1], [-3.31, 1.91, 8.76], [-1.65, 0.95, 10.41], [-3.31, 1.91, 13.69], [-1.66, 0.96, 15.35], [-3.31, 1.91, 17.01], [-1.66, 0.96, 20.25], [-3.31, 1.91, 21.91], [-1.66, 0.96, 23.57], [-3.31, 1.91, 26.72], [-1.66, 0.95, 28.38], [-3.31, 1.92, 30.04], [-3.31, 3.82, 7.1], [-4.96, -0.96, 8.76], [-3.31, 3.82, 10.41], [-4.96, -0.96, 13.69], [-3.31, 3.82, 15.35], [-4.96, -0.96, 17.01], [-3.31, 3.82, 20.25], [-4.96, -0.96, 21.91], [-3.31, 3.82, 23.57], [-4.96, -0.96, 26.73], [-3.3, 3.82, 28.38], [-4.96, -0.96, 30.04], [-9.93, -1.91, 7.1], [-11.58, -0.96, 8.76], [-9.93, -1.91, 10.41], [0.0, 1.91, 13.69], [-9.93, -1.91, 15.35], [0.0, 1.91, 17.01], [-9.93, -1.91, 20.25], [0.0, 1.91, 21.91], [-9.93, -1.91, 23.57], [-11.58, -0.95, 26.74], [-9.92, -1.91, 28.39], [-0.01, 1.91, 30.02], [-11.58, 0.96, 7.1], [-1.65, 4.78, 8.76], [-11.58, 0.95, 10.41], [-1.66, 4.78, 13.69], [0.0, 3.82, 15.35], [-1.66, 4.78, 17.01], [0.0, 3.82, 20.25], [-1.66, 4.78, 21.91], [0.0, 3.82, 23.57], [-1.65, 4.78, 26.72], [-0.0, 3.83, 28.38], [-1.66, 4.78, 30.04], [-2.52, 1.88, 46.79], [-10.38, -0.43, 46.27], [-0.38, 0.62, 45.87], [-1.07, 3.56, 45.1], [-10.3, 1.59, 44.46], [-11.06, -1.2, 43.77], [-1.05, -0.22, 43.44], [-1.8, 2.75, 42.49], [-11.06, 0.76, 42.15], [-0.2, 0.83, 41.27], [-1.75, 4.62, 40.92], [-10.23, 1.78, 40.02], [-0.22, 2.78, 39.69], [-0.97, -0.06, 38.78], [-2.52, 3.73, 38.43], [-10.99, 0.94, 37.53], [-0.93, 1.83, 37.21], [-1.66, 4.78, 36.25], [-10.97, 2.88, 35.93], [-0.11, 2.92, 35.2], [-9.38, 0.99, 34.58], [-2.35, 3.91, 33.78], [-0.06, 4.93, 33.47], [-0.2, 2.63, 32.85], [-10.25, 1.88, 46.79], [-6.52, 2.44, 46.27], [-8.11, 0.62, 45.87], [-8.79, 3.56, 45.1], [-6.43, -1.27, 44.46], [-7.2, 1.66, 43.77], [-8.77, -0.22, 43.44], [-9.53, 2.75, 42.49], [-7.19, 3.62, 42.15], [-7.93, 0.83, 41.27], [-9.47, -1.11, 40.92], [-6.36, -1.08, 40.02], [-7.94, 2.78, 39.69], [-8.69, -0.06, 38.78], [-10.24, -2.0, 38.43], [-7.12, 3.8, 37.53], [-8.65, 1.82, 37.22], [-9.37, -0.96, 36.26], [-7.1, 0.02, 35.92], [-7.83, 2.92, 35.22], [-5.53, 3.86, 34.57], [-10.07, -1.81, 33.83], [-7.79, -0.78, 33.45], [-7.95, 2.66, 32.89], [-6.39, -0.99, 46.79], [-2.66, -0.43, 46.27], [-4.25, 3.48, 45.87], [-4.93, 0.7, 45.1], [-2.57, 1.59, 44.46], [-3.34, 4.53, 43.77], [-4.91, 2.64, 43.44], [-5.66, -0.12, 42.49], [-3.33, 0.76, 42.15], [-4.07, 3.7, 41.27], [-5.61, 1.75, 40.92], [-2.5, 1.78, 40.02], [-4.08, -0.09, 39.69], [-4.83, 2.81, 38.78], [-6.38, 0.87, 38.43], [-3.26, 0.94, 37.53], [-4.79, -1.04, 37.19], [-5.51, 1.91, 36.25], [-3.25, 2.89, 35.91], [-3.97, 0.07, 35.17], [-1.66, 1.0, 34.57], [-6.21, 1.04, 33.79], [-3.92, 2.05, 33.44], [-4.1, -0.26, 32.81]], "largest_force_eV_per_A": 0.023}, "run_times": ["structure search with the learned potential PET-MAD and D3 (156 atoms): 232 s on 16 vCPUs (AMD EPYC).", "r²SCAN+rVV10 potentials and edges of a bulk crystal in our DFT code (6 atoms): 5 s on 16 vCPUs (AMD EPYC).", "HSE06 band edges of a bulk crystal in our DFT code (6 atoms): 9 s on 16 vCPUs (AMD EPYC).", "r²SCAN+rVV10 relaxation of a slab in our DFT code, 3 runs (72 to 156 atoms): 89 to 511 s each on 16 vCPUs (AMD EPYC, Intel Xeon).", "r²SCAN+rVV10 single point of a slab in our DFT code (156 atoms): 363 s on 60 vCPUs (AMD EPYC).", "r²SCAN+rVV10 single point of a slab in our DFT code, 2 runs (72 to 84 atoms): 70 to 207 s each on 16 vCPUs (AMD EPYC, Intel Xeon)."]}